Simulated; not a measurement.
{"formula": "RaCl2·H2O", "space_group": "Pnma", "property": "orbital make-up of the electronic states", "method": {"name": "r²SCAN, with Löwdin's projections of the states", "program": "our DFT code", "known_error": "In our tests on 61 crystals, our DFT code and VASP agreed within 0.05 eV on a centre and 1 point on a share nine times in ten, but another choice of orbitals often changes a share by 10 to 60% of itself, and typically moves a centre by 0.1 eV, or by 0.3 for an early metal's d and 0.7 for a metal's p."}, "notes": ["Our DFT code projects the states on free atoms' orbitals, made orthogonal by Löwdin's method, and our own script averages over energy, so counts and shares are approximate.", "A shell's centre is the mean energy of the middle 80% of its filled states, over all its element's atoms, and its marks are the means around their 10% and 90% points. Its count includes its share of the bonds, so a formally empty shell has one too.", "What a shell has below the lowest energy that is counted, as in the 2s bands of N, O and F, is left out, so its count can be short.", "Energies are from the valence-band top, and states are counted down to −12 eV. A shell may have gaps between its marks, so its centre is a mean and needn't be a level. Weight in a distant band can pull a mark far out, and the centre too.", "The shares of the highest filled and the lowest empty state are means over any states that are degenerate with them. Those within 0.3 eV can differ, since a flatter band nearby can outweigh that state.", "The empty d shell of Ra is projected on for the shares, and not for the counts.", "The d shell of Ra is wide enough to take in part of the neighbours' states, so its weight in the filled states can be too high.", "The values leave out spin–orbit coupling.", "The remaining notes are on the crystal's structure and ground state.", "Nearly all the compounds of Ra from which the hull is built are copies of like elements' compounds, so a missing competing phase is likelier than usual.", "The gap in r²SCAN is typically 20 to 30% too narrow, by our tests."], "caution": "Some of these results are doubtful; see the notes after them.", "structure": {"cell": {"a": 11.114, "b": 4.681, "c": 9.32}, "sites": [["Ra", "4c", 0.1926, 0.25, 0.1011], ["O", "4c", 0.1497, 0.25, 0.587], ["H", "4c", 0.0761, 0.25, 0.6445], ["H", "4c", 0.1196, 0.25, 0.4896], ["Cl", "4c", 0.3797, 0.25, 0.8282], ["Cl", "4c", 0.3946, 0.25, 0.3762]], "relaxed_in": "r²SCAN", "starting_structure": "a guess, made by putting other elements into another crystal's structure, with its cell estimated from like compounds, by learned potentials and a fit to DFT's volumes"}, "values": {"filled_shells": {"O 2p": {"electrons_per_atom": 5.1, "centre_eV": -3.95, "lower_mark_eV": -7.1, "upper_mark_eV": -1.4}, "H 1s": {"electrons_per_atom": 0.4, "centre_eV": -6.64, "lower_mark_eV": -7.2, "upper_mark_eV": -3.5}, "Cl 3p": {"electrons_per_atom": 5.8, "centre_eV": -0.71, "lower_mark_eV": -1.4, "upper_mark_eV": -0.2}}, "shares_within_0.3_eV_of_the_valence_band_top_percent": {"Cl 3p": 94, "O 2p": 3, "Ra 6d": 1, "the rest": 2}, "shares_within_0.3_eV_of_the_conduction_band_bottom_percent": {"H 1s": 13, "Ra 6d": 3, "O 2p": 2, "Cl 3p": 2, "the rest": 80}, "shares_of_the_highest_filled_state_percent": {"Cl 3p": 95, "O 2p": 3, "Ra 6d": 1, "the rest": 2}, "shares_of_the_lowest_empty_state_percent": {"H 1s": 12, "Ra 6d": 2, "O 2p": 2, "the rest": 84}}, "ground_state": {"method": "r²SCAN", "program": "our DFT code", "energy_above_hull_meV_per_atom": 4, "magnetic_order": "none"}, "notes_on_the_results": {"notes": ["The rest of the states lies in shells that aren't named, such as most elements' outer s, or in no orbital, as between the atoms. At the conduction-band bottom it is so large that the named shells are a poor description. Most metals' empty p shells aren't projected on, so their neighbours' counts and shares take in part of that weight."]}, "run_times": {"this_property": ["Our DFT code, r²SCAN single point with density of states, 2 runs (24 atoms, 54 k-points, 360-point k-mesh for the density of states): 62 to 63 s each on 16 vCPUs (Intel Xeon).", "Of these, the runs added for the analysis of the shells (methods run: r²SCAN) used 17 vCPU-minutes.", "Of these, the runs added for the analysis of the band edges (methods run: r²SCAN) used 17 vCPU-minutes.", "A calculation may also rest on runs that weren't added for it."]}}